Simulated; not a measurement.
{"film": "amorphous InGaZnO₄", "defect": "one H in an oxygen vacancy", "series": "Single H atoms in oxygen vacancies in amorphous InGaZnO₄, from site to site", "method": "Plane-wave PAW DFT in our DFT code, at the one k-point (¼, ¼, ¼) and at the film's own fixed lattice. r²SCAN found the structures, with the middle of a smooth cutoff at 330 eV in the searches and then at 540 eV. HSE06, DD-PBE0 and HISS are single points at those structures, at 510 eV. DD-PBE0 has 1/ε∞ = 0.276 of exact exchange, by the film's calculated ε∞, and HISS is a double range-separated hybrid. An even number of electrons was relaxed without spin, and then tested for a lower magnetic state in r²SCAN, but in the hybrids only at saddles with a narrow gap. \"HSE06, relaxed\" is no single point, but has each structure converged again in HSE06. At each charge DFT relaxed starting structures about the site, and for a full shell that stayed there a learned potential proposed more. The lowest form at the site was taken, which needn't be the lowest in the cell. Where hops were searched, it then settled, step by step, into any lower minimum that it reaches with its electrons kept, either over less than 0.2 eV or, if that minimum is no hop away, by a way no higher than its lowest hop. Values are for the settled form unless they say otherwise. Only forms with the H on metal were searched, and a hydroxyl beside trapped electrons may lie lower. Further electrons count as the defect's if a metal within 4.2 Å of the H has a good share of them, so their trap may be a new bond beside it. Some starts at −1 moved metals or an O by 1 to 3 Å to make room for one, and how fast such a form arises is unknown. The learned potential followed up only the first round of those starts, and only where that gave a new or lower form. A hop moves an O or H by over 1.5 Å to another site, or changes what an H is bonded to. It keeps any trapped electrons at every minimum and saddle on its way, and in r²SCAN has a barrier back of at least 0.15 eV. Its barrier is r²SCAN's highest saddle over the start, with no zero-point energy or correction for images. Where it has several, those within 0.1 eV of that one were tested too, and some lower ones, as where its prefactor is large. Its rate adds the waiting time over any of them that lengthens the wait by a quarter or more in some method. An untested one may still be the slowest. A rate is along that one way, and counts no time in any minimum but the start. A hop's end may fall further. A single hop may be undone, so these aren't the activation energies of diffusion. Climbing-image nudged elastic bands (NEBs) ran towards the likeliest neighbouring minima. A saddle was sought at each hump, and any that converged was relaxed down both sides, until saddles, or NEBs with no hump, joined the two ends, or a few rounds had run. The lowest hops found are given, with each sort of end in turn. Rates are from harmonic transition-state theory with quantum modes and no thermal expansion, times Skodje and Truhlar's tunnelling factor for a parabolic barrier. A prefactor is one saddle's rate divided by exp(−barrier/kT), so it includes the zero-point energy, which the barrier leaves out. Every method's rate has r²SCAN's prefactor, in which any other mode within 15 cm⁻¹ of zero counts as 15. The modes are the whole cell's, at the lower cutoff. Structures and charges are r²SCAN's. In, Ga and Zn count as bonded to O within 2.65, 2.35 and 2.5 Å, and to H within 2.45, 2.2 and 2.25. A bond to O is broken or made if it passes that by 0.15 Å on both sides. Coordinates are in Å from the O, the vacant site, the H or the middle of two H.", "film's_making": "The film is modelled by 8 cubic, periodic and stoichiometric cells of 168 atoms, with no surface and no hydrogen of their own. A learned potential cooled each from a melt, at 10 K/ps from 1,900 to 700 K, at no pressure. r²SCAN relaxed the cells to zero pressure, though a cube keeps a shear stress of about 1 GPa, and aged them: it put a vacancy (neutral, and +2) or a proton at each O, or a hydride beside each metal atom, relaxed, undid that and relaxed again, and kept any form that was over 0.04 eV lower with no O–O or metal–metal bond. A wider search can still find lower ones. A sputtered or ALD film isn't made so, and its structure may differ.", "known_errors": "At 34 sites r²SCAN's search was repeated with twice the effort and another seed. Of their 50 lowest barriers, 37 stayed within 0.05 eV. The rest moved by a median of 24%, and three several-fold, mostly as the defect began in another form. At the full cutoff and with opposite finite differences, 12 hops' r²SCAN prefactors moved by 0.08 of a decade (root mean square; 20%), but the harmonic approximation itself wasn't tested. Converged again in cells eight times as large, in r²SCAN at the lower cutoff, 61 barriers moved by 0.10 eV (root mean square; 12% of their mean), and most where the defect rearranges the film widely. Nine more had saddles whose filled level lay over r²SCAN's conduction edge or within 0.3 eV of it, and at least four of those ionised. Even with their electrons kept at the defect, the nine fell by 25% on average (17% in HSE06 at those structures), and two by over 75%. At the same structures, 31 r²SCAN barriers differed in VASP by 0.05 eV (root mean square; 6%). Against the RPA at the same structures, 36 barriers of defects with H were on average 12% lower in r²SCAN, and 7 to 8% in HSE06 and DD-PBE0, while HISS's scattered by 12%. For 24 of bare vacancies, the root mean square difference was 5% in HSE06 and DD-PBE0, 10% in r²SCAN and 14% in HISS.", "lab_check": "We found no measured barrier or rate that is known to be this defect's, so these values are unchecked. Models of films' anneals and transistors' drift that were built on like calculations have missed their tests against measurements.", "cell": {"atoms": "In24 Ga24 Zn24 O96", "side_Å": 12.96, "film's_density_g/cm³": 5.84}, "site": "cell 4, site 162 (InGaZn), an O that was chosen at random, apart from its cell's others", "charges": [{"charge": "+1", "start": {"vacant_O_site_in_the_perfect_film": {"its_metals_(and_how_many_O_each_has)": "Ga at 1.86 Å (4 O), Zn at 1.97 Å (5 O), In at 2.21 Å (6 O)", "Bader_charge_e": -1.32, "electron's_potential_energy_over_the_mean_at_O_eV": 0.04}, "hydrogen_is": "H on metal", "hydrogen": [{"nearest_O_Å": 2.595, "its_metals": "Ga at 1.63 Å (3 O), Zn at 1.84 Å (4 O)", "Bader_charge_e": -0.47}]}, "search": "36 relaxations at neighbouring places, 29 NEBs and 38 saddles", "ionising": "It can give electrons to the conduction band, as it becomes a hydroxyl. In r²SCAN the lowest such way found has its top 1.51 eV over the start. That is only an upper bound, and has no rate, since the band lies well over its true edge at this k-point.", "hops": [{"hop": "from H on metal to a hydroxyl", "saddles_on_the_way": 1, "H_moves_Å": [1.94], "film's_change": {"furthest_move": "Zn by 0.47 Å", "bonds_broken": "1 Zn–O"}, "saddle": {"its_unstable_mode_moves_most": "H", "hydrogen": [{"nearest_O_Å": 1.397, "next_O_Å": 2.43, "between_those_O_Å": 2.67, "nearest_O's_metals": "Ga at 1.98 Å (5 O), Ga at 2.00 Å (6 O), In at 2.14 Å (6 O)", "its_metals": "Ga at 1.80 Å (3 O), Zn at 1.83 Å (3 O)", "Bader_charge_e": -0.06}], "atoms_within_3.5_Å_of_the_moving_H_xyz": "H 0.00 0.00 0.00; O -0.90 -0.63 0.86; Ga -0.19 0.80 -1.61; Zn 1.51 -0.98 -0.32; O -2.01 0.88 -1.05; Ga -2.19 0.87 0.92; O 0.36 -2.55 -0.77; Ga -1.43 -2.50 0.34; O -1.08 2.37 1.31; In 1.02 2.31 1.58; O 2.77 -0.53 1.07; O -0.43 -0.42 -3.00; O 0.84 0.69 2.92; In -0.50 -1.15 2.90; O 2.33 -0.91 -2.17; O 0.13 2.43 -2.37; Zn -2.26 -0.67 -2.48; O -2.43 -2.15 -1.25", "imaginary_wavenumber_cm⁻¹": 1228}, "end": {"hydrogen_is": "a hydroxyl", "hydrogen": [{"nearest_O_Å": 0.987, "next_O_Å": 2.45, "between_those_O_Å": 2.63, "nearest_O's_metals": "Ga at 2.02 Å (5 O), Ga at 2.03 Å (6 O), In at 2.18 Å (6 O)", "Bader_charge_e": 0.49}], "trapped_electrons": {"of_the_highest_filled_level": "Ga with 3 O has 19% (and gains 0.70 e), Zn with 3 O has 15% (and gains 0.42 e)", "closest_of_those_metals": "Ga–Zn at 2.55 Å, against 2.92 in the perfect film"}}, "end_over_the_start_eV": {"r²SCAN": 0.6, "HSE06": 0.61, "DD-PBE0": 0.64, "HISS": 0.79, "HSE06, relaxed": 0.6}, "barrier_eV": {"r²SCAN": 1.18, "HSE06": 1.25, "DD-PBE0": 1.29, "HISS": 1.45, "HSE06, relaxed": 1.25}, "barrier's_range_across_methods": {"eV": 0.26, "percent_of_their_mean": 21}, "zero-point_change_eV": -0.07, "rates": {"100 °C": {"prefactor_THz": 240.0, "log10_of_the_rate_per_second": {"r²SCAN": -1.6, "HSE06": -2.5, "DD-PBE0": -3.0, "HISS": -5.2, "HSE06, relaxed": -2.6}, "range_in_decades": 3.6, "H's_rate_over_D's": 3.5}, "250 °C": {"prefactor_THz": 85.0, "log10_of_the_rate_per_second": {"r²SCAN": 2.5, "HSE06": 1.9, "DD-PBE0": 1.5, "HISS": 0.0, "HSE06, relaxed": 1.8}, "range_in_decades": 2.5, "H's_rate_over_D's": 2.1}, "400 °C": {"prefactor_THz": 58.0, "log10_of_the_rate_per_second": {"r²SCAN": 4.9, "HSE06": 4.4, "DD-PBE0": 4.1, "HISS": 2.9, "HSE06, relaxed": 4.4}, "range_in_decades": 2.0, "H's_rate_over_D's": 1.8}}}, {"hop": "from H on metal to a hydroxyl", "saddles_on_the_way": 2, "at_the_highest": "H turns on its O", "H_moves_Å": [2.92], "film's_change": {"furthest_move": "O by 0.38 Å"}, "saddle": {"its_unstable_mode_moves_most": "H", "hydrogen": [{"nearest_O_Å": 0.984, "next_O_Å": 2.33, "between_those_O_Å": 2.78, "nearest_O's_metals": "Ga at 1.90 Å (4 O), In at 2.20 Å (5 O)", "Bader_charge_e": 0.52}], "atoms_within_3.5_Å_of_the_moving_H_xyz": "H 0.00 0.00 0.00; O 0.71 0.65 0.19; Ga -0.95 -1.35 -1.40; Ga 0.94 1.04 -1.66; O -0.66 0.31 -2.21; In 0.36 0.15 2.30; O -1.72 0.22 1.80; Zn 0.23 -2.78 0.23; O -2.73 -1.25 -0.64; O -1.70 2.66 -0.52; O 1.68 -2.33 1.55; O 2.51 0.38 2.14; Ga -2.81 -1.27 1.33; O 2.08 0.11 -2.69; O 0.93 2.86 -1.69; O -1.58 -2.80 1.35", "imaginary_wavenumber_cm⁻¹": 392}, "end": {"hydrogen_is": "a hydroxyl", "hydrogen": [{"nearest_O_Å": 1.012, "next_O_Å": 1.65, "between_those_O_Å": 2.63, "nearest_O's_metals": "Ga at 1.95 Å (4 O), In at 2.20 Å (5 O), Zn at 2.35 Å (4 O)", "Bader_charge_e": 0.6}], "trapped_electrons": {"of_the_highest_filled_level": "Ga with 3 O has 22% (and gains 0.70 e), Zn with 4 O has 17% (and gains 0.36 e)", "closest_of_those_metals": "Ga–Zn at 2.44 Å, against 2.92 in the perfect film"}}, "end_over_the_start_eV": {"r²SCAN": 0.75, "HSE06": 0.76, "DD-PBE0": 0.81, "HISS": 1.0, "HSE06, relaxed": 0.76}, "barrier_eV": {"r²SCAN": 1.19, "HSE06": 1.21, "DD-PBE0": 1.26, "HISS": 1.45, "HSE06, relaxed": 1.2}, "barrier's_range_across_methods": {"eV": 0.26, "percent_of_their_mean": 21}, "zero-point_change_eV": 0.03, "other_saddles_that_slow_it": [{"over_r²SCAN's_highest_eV": {"r²SCAN": -0.04, "HSE06": 0.05, "DD-PBE0": 0.06, "HISS": 0.1}, "imaginary_wavenumber_cm⁻¹": 1179, "zero-point_change_eV": -0.11, "prefactor_THz": {"100 °C": 1100.0, "250 °C": 580.0, "400 °C": 440.0}}], "rates": {"100 °C": {"prefactor_THz": 32.0, "log10_of_the_rate_per_second": {"r²SCAN": -2.5, "HSE06": -2.9, "DD-PBE0": -3.6, "HISS": -6.3, "HSE06, relaxed": -2.8}, "range_in_decades": 3.8, "H's_rate_over_D's": 0.6}, "250 °C": {"prefactor_THz": 66.0, "log10_of_the_rate_per_second": {"r²SCAN": 2.4, "HSE06": 2.0, "DD-PBE0": 1.5, "HISS": -0.5, "HSE06, relaxed": 2.1}, "range_in_decades": 2.8, "H's_rate_over_D's": 0.8}, "400 °C": {"prefactor_THz": 100.0, "log10_of_the_rate_per_second": {"r²SCAN": 5.1, "HSE06": 4.7, "DD-PBE0": 4.3, "HISS": 2.8, "HSE06, relaxed": 4.8}, "range_in_decades": 2.3, "H's_rate_over_D's": 0.9}}, "notes": ["Its rates, and H's over D's (in r²SCAN), count the other saddle given too, while the barrier and the prefactor beside them are those of r²SCAN's highest alone. A height over it is from single points at both saddles, as the search left them, with spin tested only at a narrow gap. Relaxed HSE06 takes HSE06's."]}, {"hop": "H moves among the metals", "saddles_on_the_way": 1, "H_moves_Å": [4.46], "film's_change": {"furthest_move": "Ga by 2.29 Å", "move_over_0.5_Å": "1 Ga and 3 O", "bonds_broken": "1 Ga–O", "bonds_made": "1 Ga–O"}, "saddle": {"its_unstable_mode_moves_most": "H", "hydrogen": [{"nearest_O_Å": 2.471, "its_metals": "Ga at 1.63 Å (3 O), Ga at 2.18 Å (4 O)", "Bader_charge_e": -0.45}], "atoms_within_3.5_Å_of_the_moving_H_xyz": "H 0.00 0.00 0.00; Ga -1.39 0.14 0.84; Ga 1.92 -0.18 1.02; O 1.73 1.62 0.71; O -1.99 -1.47 0.21; O 0.89 -1.61 1.72; O -1.10 1.88 1.26; O 2.45 -0.69 -0.66; Zn 1.74 1.72 -1.32; Zn 1.34 -1.65 -1.88; Ga 0.55 2.51 1.80; In -0.82 -3.14 0.69; O 0.09 -3.13 -1.26; O 0.75 1.61 -2.98", "imaginary_wavenumber_cm⁻¹": 95}, "end": {"hydrogen_is": "H on metal", "hydrogen": [{"nearest_O_Å": 2.4, "its_metals": "Ga at 1.55 Å (3 O)", "Bader_charge_e": -0.41}]}, "end_over_the_start_eV": {"r²SCAN": 0.58, "HSE06": 0.64, "DD-PBE0": 0.67, "HISS": 0.77, "HSE06, relaxed": 0.63}, "barrier_eV": {"r²SCAN": 2.02, "HSE06": 2.06, "DD-PBE0": 2.08, "HISS": 2.24, "HSE06, relaxed": 2.05}, "barrier's_range_across_methods": {"eV": 0.22, "percent_of_their_mean": 11}, "zero-point_change_eV": -0.05, "rates": {"100 °C": {"prefactor_THz": 290.0, "log10_of_the_rate_per_second": {"r²SCAN": -12.8, "HSE06": -13.3, "DD-PBE0": -13.7, "HISS": -15.8, "HSE06, relaxed": -13.2}, "range_in_decades": 3.0, "H's_rate_over_D's": 1.1}, "250 °C": {"prefactor_THz": 260.0, "log10_of_the_rate_per_second": {"r²SCAN": -5.0, "HSE06": -5.4, "DD-PBE0": -5.7, "HISS": -7.2, "HSE06, relaxed": -5.3}, "range_in_decades": 2.2, "H's_rate_over_D's": 1.1}, "400 °C": {"prefactor_THz": 250.0, "log10_of_the_rate_per_second": {"r²SCAN": -0.7, "HSE06": -1.0, "DD-PBE0": -1.2, "HISS": -2.4, "HSE06, relaxed": -0.9}, "range_in_decades": 1.7, "H's_rate_over_D's": 1.1}}}]}], "note_on_the_runs": "A run of rough relaxations has up to four, with the time of all and the steps of the longest.", "run_times": ["rough r²SCAN relaxations of a search, in our DFT code, 9 runs (168 atoms): 319 to 575 s each on 8 vCPUs (AMD EPYC).", "rough r²SCAN bands, with their saddles and descents, in our DFT code, 29 runs (168 atoms): 164 to 2,024 s each on 8 vCPUs (AMD EPYC).", "r²SCAN saddle search and single point, in our DFT code, 4 runs (168 atoms): 240 to 298 s each on 8 vCPUs (AMD EPYC).", "single points in HSE06, DD-PBE0, HISS, with the search for lower states, in our DFT code, 6 runs (168 atoms): 39 to 92 s each on one H200.", "HSE06 saddle search and single point, in our DFT code, 3 runs (168 atoms): 26 to 29 s each on one H200.", "r²SCAN relaxation and single point, in our DFT code, 3 runs (168 atoms): 208 to 254 s each on 8 vCPUs (AMD EPYC).", "HSE06 relaxation and single point, in our DFT code, 3 runs (168 atoms): 20 to 22 s each on one H200.", "the whole cell's rough r²SCAN force constants, by finite differences, in our DFT code, 4 runs (168 atoms): 174 to 203 s each on one H200.", "the whole cell's rough r²SCAN force constants, by finite differences, in our DFT code (168 atoms): 278 s on one H100.", "single points in r²SCAN, HSE06, DD-PBE0, HISS, with the search for lower states, in our DFT code, 4 runs (168 atoms): 44 to 145 s each on one H100."]}